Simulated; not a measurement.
{"what": "One Ar atom of 25 eV hits a rearranged form of bare β-Si₃N₄(0001), along the normal, as an ion from a plasma would", "aimed_at": "a point 0.1 Å from the highest Si atom", "series": "Other records change one of the energy, the projectile, the angle, the aim and the surface.", "method": "Born–Oppenheimer dynamics on r²SCAN forces from plane-wave PAW DFT in VASP, at a cutoff of 400 eV, with the PAW files Si_GW, N_GW_new, H_GW and Ar_GW, the Γ point, Gaussian smearing of 0.08 eV and no dipole correction. Our script moved the atoms by velocity Verlet, with a varying time step. The slab was relaxed in r²SCAN, to forces of 0.02 eV/Å, and starts at rest, with no thermal or zero-point motion. The Ar arrives as a neutral atom with 25 eV far from the surface, and stands for an ion that has been neutralised on its way in. The atoms at the slab's back are on weak springs, with friction and a mass of at least 16 daltons, so that they take up the shock as a deep solid would. Atoms over 4.9 Å to the side of the first contact have a weaker friction, which takes up what would have spread sideways, unless the projectile has touched them or they're off their sites. Spin-polarised states are tried as atoms come loose. They're also tried every 70 steps while a bond is broken. If a trial's state is lower, and the atom or group that gains the moment is loose, that gets the difference back as motion, having been pulled back by too high a state. Otherwise the difference is lost. Whatever comes clear of the slab is taken out of the cell, and its energy is corrected for the rest of its way by calculating it and the slab apart. The run ends 60 fs after the last atom had 1 eV or was on its way out, or at a limit of time or steps. It goes on for up to 510 fs after the hardest collision while a halogen, or a projectile heavier than He, is driven in and most of the energy is potential, since it may then rebound. If a bond has changed, an atom other than H is over 2 Å from its place, or the slab has gained or lost an atom, it's then relaxed with its back held, which is a sudden quench.", "surface": "The slab was cut from the bulk crystal, with five atomic planes. Its lowest layers are held at the bulk's places, and their cut bonds are capped with H. Its top was annealed with the learned potential PET-MAD-S 1.6, and r²SCAN+rVV10 then chose among several forms. This is the cleaved face, whose threefold Si and twofold N atoms have states in the gap. The crystal's own narrow channels run straight through the slab, to its held back. All that, and any count in its name, describes the surface as it was first made. A further search with nothing added, on learned potentials and then in DFT, found a rearranged form, which is the start here. Its energy against the first, in eV a cell, is -1.51 in r²SCAN+rVV10, -1.93 in RPBE and -1.71 in rev-vdW-DF2. Back bonds broken: 3 Si–N. New ones: 9 Si–N. Pairs of tetrahedra that share an edge, which may be unusually reactive: 9, against 0 at first. A real surface needn't have this form. The cell is Si₄₅N₆₀H₁₈, over 150 Å², and 7.5 Å thick. Here only 60 atoms count as its back, and the rest are free.", "known_errors": "This is one trajectory, and no yield or mean. The first collision changes smoothly with the aim and the energy, but what leaves and what damage stays can change wholly with a shift of a few tenths of an Å, as a real surface's vibrations would bring. The surface is undamaged, where one under a plasma is soon disordered. The electrons stay in their ground state, so an ion's neutralisation energy and any heating of the electrons are left out. Along the part of its path that lies no more than 1 Å outside the slab, Lindhard and Scharff's formula puts the projectile's loss to them at 0.2 eV (under 1% of its energy), which is only a rough guide for so slow an atom, and ignores the slab's gap, which should lessen it. The usual cells' sizes and frictions were tested with the learned potential NEP89 and a ZBL repulsion, on 780 impacts of Ar at 25 to 75 eV on 13 surfaces, against cells of about 800 to 1,500 atoms, which for the amorphous ones were wider but no deeper. The projectile's fate was the same in 97%, and the energy that it kept differed by a mean 0.4% of the impact's. Where either cell lost an atom off its top, both lost as many in about 70%. The counts of broken bonds differed by 28% of their mean. This sort of impact hasn't been checked against measurements.", "depths": "Depths count down from the host's top, which is the highest atom of its own elements in the slab at rest, outside any loose molecule, and are negative above that. Bonds are judged by distance.", "first_atoms_near_the_line_of_flight_in_r²SCAN": [{"atom": "Si", "depth_Å": 0.61, "off_the_line_by_Å": 0.1, "bonded_to": "4 N", "its_shortest_bond_Å": 1.68, "Bader_charge_e": 3.01}, {"atom": "N", "depth_Å": 0.0, "off_the_line_by_Å": 1.66, "bonded_to": "2 Si", "its_shortest_bond_Å": 1.63, "Bader_charge_e": -2.14}, {"atom": "N", "depth_Å": 0.46, "off_the_line_by_Å": 1.78, "bonded_to": "3 Si", "its_shortest_bond_Å": 1.74, "Bader_charge_e": -2.22}, {"atom": "N", "depth_Å": 0.78, "off_the_line_by_Å": 1.71, "bonded_to": "3 Si", "its_shortest_bond_Å": 1.73, "Bader_charge_e": -2.25}], "outcome_in_r²SCAN": "The Ar is reflected, and keeps 2.31 eV (9.2% of its energy). Nothing else leaves within 208 fs. No bond is left broken or new.", "the_trajectory_in_r²SCAN": {"fs": 208, "steps": 96, "the_projectile's_greatest_depth_Å": -0.59, "its_closest_approaches_Å": {"N": 2.04, "Si": 1.49}, "what_came_clear": [{"what": "Ar", "through": "the top", "clear_after_fs": 114, "kinetic_energy_far_away_eV": 2.31, "degrees_from_the_normal": 17, "turned_by_degrees": 163, "cost_of_the_rest_of_its_way_when_taken_out_eV": 0.02}], "greatest_kinetic_energy_of_one_of_the_slab's_atoms_eV": {"Si": {"in_the_trajectory": 8.73, "from_a_head-on_collision_of_two_free_atoms": 24.24}, "N": {"in_the_trajectory": 4.35, "from_a_head-on_collision_of_two_free_atoms": 19.22}}, "where_the_energy_is_at_the_end_eV": {"the_motion_of_all_that_left": 2.31, "the_motion_of_all_that_stayed": 4.99, "potential_energy": 6.85, "taken_up_by_friction": 11.19, "lost_by_the_total's_error": -0.33}, "some_steps": {"columns": ["fs", "the projectile's depth, Å", "its kinetic energy, eV", "its nearest atom, Å", "the slab's kinetic energy, eV", "the potential energy, eV"], "rows": [[1.2, -3.17, 25.02, "N 3.58", 0.0, -0.02], [7.1, -2.52, 24.94, "N 3.02", 0.0, 0.06], [13.0, -1.87, 24.18, "Si 2.49", 0.01, 0.81], [19.2, -1.23, 20.2, "Si 1.85", 0.22, 4.56], [25.2, -0.74, 6.48, "Si 1.49", 4.22, 14.45], [31.8, -0.59, 0.51, "Si 1.82", 12.33, 12.21], [56.2, -1.06, 2.01, "N 2.90", 6.94, 15.43], [75.4, -1.66, 2.28, "N 3.28", 6.05, 14.53], [95.0, -2.28, 2.32, "N 3.42", 7.34, 11.79], [114.5, -2.91, 2.33, "N 3.78", 10.46, 7.53], [154.8, null, null, null, 6.62, 8.54], [196.5, null, null, null, 5.29, 7.14]]}}, "the_hardest_collision": {"about": "The step with the greatest force on the projectile, before anything had left. Its potential energy counts from the slab at rest and the projectile far away, and is a single point in each method on r²SCAN's structures.", "fs": 25.2, "depth_Å": -0.74, "nearest_atom": "Si", "distance_Å": 1.49, "r²SCAN_force_eV_per_Å": 48.1, "the_projectile's_kinetic_energy_eV": 6.48, "potential_energy_eV": {"r²SCAN": 14.46, "r²SCAN+rVV10": 14.31, "PBEsol": 13.96, "RPBE": 15.19}, "the_methods'_spread": "1.23 eV, which is 5% of the impact's energy"}, "starting_structure": {"about": "36 atoms at and beneath the first contact, relaxed in r²SCAN. All places are in Cartesian Å, with x and y from the aim, and z from the host's top. The line of flight crosses x = y = 0 at z = -0.61.", "cell": [[-6.579, 11.395, 0.0], [-13.158, 0.0, 0.0], [0.0, 0.0, 21.5]], "r²SCAN_gap_on_these_k-points_eV": 3.24, "atoms": ["N -1.66 -0.15 0.00", "N 1.42 1.08 -0.46", "N -2.75 2.45 -0.53", "N 3.83 -1.34 -0.53", "Si -0.09 -0.03 -0.61", "Si -2.83 0.76 -0.66", "Si 3.75 -3.03 -0.66", "N 1.02 -1.37 -0.78", "Si 2.49 -0.23 -0.90", "N -0.08 3.37 -1.71", "N -0.08 -4.23 -1.71", "Si 0.83 -2.71 -1.86", "Si 0.83 4.89 -1.86", "N -4.08 0.49 -1.88", "N 2.50 -3.31 -1.88", "N 2.50 4.29 -1.88", "Si -1.80 3.04 -1.93", "Si 4.78 -0.76 -1.93", "Si -1.80 -4.55 -1.93", "Si 0.87 1.90 -1.94", "N 3.69 0.58 -1.99", "N -2.89 -3.22 -1.99", "N -0.31 0.67 -2.19", "N 0.24 -1.99 -3.36", "Si -3.06 -2.25 -3.39", "N 1.83 1.86 -3.40", "Si 3.52 1.55 -3.39", "N -2.30 2.14 -3.40", "N -2.26 -0.73 -3.42", "Si -0.58 -0.43 -3.44", "Si -3.27 0.68 -3.44", "Si 3.31 -3.12 -3.44", "N -0.09 0.39 -4.86", "Si 0.93 1.79 -4.86", "Si 0.56 -2.84 -4.86", "N -0.11 3.16 -4.86"]}, "run_times": ["r²SCAN relaxation in VASP (123 atoms): 603 s on 32 vCPUs (Intel Xeon).", "single points of a free atom or molecule in VASP, in several spin states (r²SCAN) (1 atoms): 32 s on 16 vCPUs (AMD EPYC).", "a leg of a r²SCAN trajectory in VASP (124 atoms): 3,269 s on 32 vCPUs (Intel Xeon).", "single points in VASP (r²SCAN, r²SCAN+rVV10, PBEsol, RPBE), 2 runs (123 to 124 atoms): 280 to 284 s each on 32 vCPUs (AMD EPYC, Intel Xeon).", "single points of a free atom or molecule in VASP, in several spin states (r²SCAN, r²SCAN+rVV10, PBEsol, RPBE) (1 atoms): 54 s on 16 vCPUs (AMD EPYC).", "r²SCAN relaxation in VASP, after an impact (123 atoms): 1,013 s on 32 vCPUs (AMD EPYC).", "r²SCAN single point in VASP, with Bader's charges by critic2 (123 atoms): 191 s on 32 vCPUs (Intel Xeon)."]}